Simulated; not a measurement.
{"formula": "Gd4Hf3O12", "space_group": "P-1", "property": "magnetic ground state among collinear orders", "method": {"name": "r²SCAN", "program": "dft", "known_error": "On compounds whose moments are Gd's in our tests, it told rightly whether a magnet has a net moment or is an antiferromagnet in 74 of 88, and gave a net moment to 14 of the 68 antiferromagnets."}, "notes": ["The moments are spins alone, and a site's is that within a sphere whose radius is about 0.4 of its atom's shortest bond.", "A label such as Gd1 counts that element's sites, in the structure's order.", "The values with spin–orbit coupling rest on a further run, with no atom moved and the spins started along c. All the others leave it out.", "The gap in r²SCAN is typically 20 to 30% too narrow, by our tests."], "caution": "Some of these results are doubtful; see the notes after them.", "structure": {"cell": {"a": 6.347, "b": 6.406, "c": 6.63, "alpha": 99.9, "beta": 97.92, "gamma": 99.96}, "sites": [["Gd", "2i", 0.3004, 0.1344, 0.6094], ["Gd", "2i", 0.3839, 0.6995, 0.8676], ["Hf", "1a", 0, 0, 0], ["Hf", "2i", 0.1527, 0.6004, 0.3341], ["O", "2i", 0.0113, 0.6812, 0.8725], ["O", "2i", 0.0797, 0.9045, 0.2949], ["O", "2i", 0.1668, 0.4303, 0.5739], ["O", "2i", 0.3116, 0.0638, 0.9412], ["O", "2i", 0.4056, 0.8079, 0.5623], ["O", "2i", 0.4117, 0.584, 0.1824]], "relaxed_in": "r²SCAN", "starting_structure": "a guess, made by putting other elements into another crystal's structure, and relaxing or resizing it with learned potentials"}, "values": {"magnetic_order": "antiferromagnetic", "kind_of_order_is_decided_in_this_method": false, "net_moment_μB_per_formula_unit": 0.0, "site_moments_μB": {"Gd1": [6.84, -6.84], "Gd2": [6.85, -6.85]}, "with_spin_orbit": {"sizes_of_spin_moments_μB": {"Gd": 6.81}}, "without_it_on_the_same_k_points": {"sizes_of_spin_moments_μB": {"Gd": 6.84}}, "list_of_orders": [{"order": "the ground state's order (spins opposed in all of the Gd1–Gd2 pairs at 3.59 Å, all of the Gd1–Gd1 pairs at 3.63 Å, all of the Gd1–Gd2 pairs at 3.64 Å, all of the Gd1–Gd1 pairs at 3.87 Å, none of the Gd2–Gd2 pairs at 3.88 Å and none of the Gd1–Gd2 pairs at 4.16 Å)", "energy_meV_per_magnetic_atom": -2.8}, {"order": "spins opposed in all of the Gd1–Gd2 pairs at 3.59 Å, all of the Gd1–Gd1 pairs at 3.63 Å, all of the Gd1–Gd2 pairs at 3.64 Å, none of the Gd1–Gd1 pairs at 3.87 Å, none of the Gd2–Gd2 pairs at 3.88 Å and none of the Gd1–Gd2 pairs at 4.16 Å", "energy_meV_per_magnetic_atom": -2.7}, {"order": "spins opposed in all of the Gd1–Gd2 pairs at 3.59 Å, all of the Gd1–Gd1 pairs at 3.63 Å, half of the Gd1–Gd2 pairs at 3.64 Å, all of the Gd1–Gd1 pairs at 3.87 Å, none of the Gd2–Gd2 pairs at 3.88 Å and none of the Gd1–Gd2 pairs at 4.16 Å", "energy_meV_per_magnetic_atom": -2.7}, {"order": "parallel spins", "energy_meV_per_magnetic_atom": 0}]}, "ground_state": {"method": "r²SCAN", "program": "dft", "energy_above_hull_meV_per_atom": 0}, "notes_on_the_results": {"notes": ["By their coarse meshes of k-points, the list's energies can be several meV off.", "Learned potentials relaxed some other structures of this formula and put them higher, and DFT didn't calculate them, so one may still be lower.", "The magnetic order is undecided, since the lowest states are too close to rank with confidence. One of them has a net moment of 14.0 μB per formula unit, and the values are for another. Spins are opposed in all of the Gd1–Gd2 pairs at 3.59 Å and in all of the Gd1–Gd1 pairs at 3.63 Å.", "This is the lowest state found from 34 collinear starts. The list's distances and energies, per Gd, are from rougher runs with fewer k-points, on the structure relaxed from parallel spins. With the full k-points, and relaxed only where that promised a gain, this state lies 2.8 meV per Gd below parallel spins. In the rougher runs, an opposed order at −2.3 meV per Gd has a gap in r²SCAN that is 0.21 eV wider than parallel spins'. The list leaves out further states, from −2.6 up."]}}